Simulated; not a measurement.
{"material": "amorphous Si₅₇Y₄₃ oxide", "family": "silicate, aluminate and oxynitride glasses", "design": {"Al": 0, "Mg": 0, "Sr": 0, "La": 0, "Y": 43, "Sc": 0, "Ta": 0, "Ti": 0, "nitrogen": 0}, "nominal_atomic_percent": {"Si": 20.47, "Y": 15.44, "O": 64.09}, "method": "One small cell of this glass, which a learned potential quenched from the melt. r²SCAN in the DFT code relaxed the atoms without spin, in a cell whose volume the potential had set, and HSE06 was run on the result. A gap lies between a cell's highest filled and lowest empty levels at Γ, so tail and defect states count. The formation energy is from the elements' crystals and O₂ and N₂ molecules, with no correction. The quench is many orders of magnitude faster than any real melt's, and the glass has no hydrogen or pores, so a deposited film may be denser or lighter. This composition may crystallise or unmix when it is really melted.", "check_against_measurements": "None of these values has been checked against measurements.", "atoms_in_the_cell": {"O": 50, "Si": 16, "Y": 12}, "shows_crystalline_order": false, "formation_energy_ev_per_atom": -3.281, "r2scan_gap_ev": 4.646, "hse06_gap_ev": 5.722, "relaxation": {"converged": true, "steps": 7, "energy_change_ev": -0.118, "largest_force_left_ev_per_angstrom": 0.025}, "structure_from_the_learned_potential": {"cubic_cell_side_angstrom": 10.227, "positions_angstrom": {"O": [[8.571, 5.333, 1.063], [0.45, 1.867, 2.669], [5.051, 7.28, 8.546], [1.339, 1.595, 10.091], [2.538, 6.89, 1.323], [0.89, 5.005, 0.713], [10.225, 7.24, 6.428], [6.217, 2.223, 5.525], [6.555, 5.005, 9.102], [7.12, 7.985, 1.697], [9.925, 4.675, 8.766], [0.191, 2.143, 7.234], [9.931, 6.551, 3.087], [5.457, 3.441, 0.617], [2.712, 1.681, 7.454], [9.745, 9.36, 3.764], [7.315, 9.952, 3.911], [8.449, 10.076, 9.81], [4.194, 4.729, 5.6], [6.069, 0.389, 0.422], [1.189, 10.03, 8.134], [3.002, 5.014, 9.556], [5.133, 3.124, 8.162], [6.568, 0.606, 7.975], [1.399, 0.266, 5.503], [9.399, 7.082, 9.711], [1.516, 5.28, 4.794], [2.083, 9.035, 2.828], [8.953, 1.648, 4.626], [4.117, 1.126, 2.036], [4.38, 0.082, 4.602], [8.962, 3.952, 3.29], [8.041, 1.638, 2.223], [8.276, 4.121, 6.202], [5.38, 7.816, 3.78], [2.148, 4.414, 7.02], [2.688, 2.782, 4.768], [7.407, 7.958, 7.998], [5.402, 8.855, 6.316], [1.655, 9.13, 0.249], [3.356, 4.478, 1.859], [7.38, 6.001, 3.443], [7.44, 2.416, 9.409], [6.053, 6.287, 6.399], [3.617, 0.411, 9.595], [3.151, 7.918, 5.21], [4.177, 8.878, 1.155], [5.603, 3.696, 3.17], [8.757, 10.032, 6.319], [5.525, 5.959, 1.702]], "Si": [[6.004, 7.649, 7.252], [8.838, 5.483, 2.719], [9.227, 2.338, 3.108], [1.335, 1.004, 6.908], [4.477, 0.212, 0.76], [6.162, 3.483, 9.378], [6.29, 7.04, 2.723], [2.602, 8.478, 1.428], [4.508, 8.681, 4.904], [9.78, 5.56, 10.131], [7.154, 0.757, 9.461], [4.984, 4.37, 1.861], [2.642, 4.259, 5.397], [1.953, 0.23, 9.57], [8.72, 10.179, 4.719], [2.483, 5.379, 0.819]], "Y": [[1.09, 7.673, 4.47], [1.524, 3.321, 8.856], [4.332, 5.285, 7.773], [6.39, 4.52, 5.128], [4.78, 1.195, 6.823], [8.178, 2.052, 6.809], [8.538, 9.692, 1.853], [6.965, 6.918, 9.922], [9.487, 8.6, 7.938], [10.165, 5.112, 6.474], [5.927, 1.434, 3.446], [2.218, 1.009, 3.585]]}}, "structure_relaxed_by_dft": {"cubic_cell_side_angstrom": 10.227, "positions_angstrom": {"O": [[8.564, 5.312, 1.059], [0.381, 1.808, 2.617], [5.06, 7.298, 8.567], [1.379, 1.559, 10.069], [2.555, 6.885, 1.327], [0.882, 5.015, 0.753], [10.209, 7.277, 6.432], [6.213, 2.231, 5.524], [6.567, 5.015, 9.064], [7.128, 7.986, 1.697], [9.924, 4.645, 8.79], [0.197, 2.095, 7.248], [9.924, 6.533, 3.075], [5.439, 3.493, 0.612], [2.725, 1.685, 7.411], [9.74, 9.347, 3.769], [7.323, 9.951, 3.892], [8.477, 10.118, 9.827], [4.179, 4.706, 5.608], [6.08, 0.375, 0.412], [1.236, 9.989, 8.102], [3.004, 5.0, 9.58], [5.135, 3.123, 8.183], [6.624, 0.63, 7.975], [1.381, 0.253, 5.48], [9.404, 7.059, 9.686], [1.519, 5.353, 4.839], [2.105, 9.024, 2.832], [8.942, 1.633, 4.619], [4.117, 1.128, 1.993], [4.38, 0.085, 4.603], [8.961, 3.941, 3.29], [7.981, 1.649, 2.231], [8.272, 4.132, 6.187], [5.382, 7.808, 3.798], [2.133, 4.394, 7.026], [2.575, 2.831, 4.711], [7.413, 7.964, 7.994], [5.405, 8.87, 6.336], [1.692, 9.123, 0.243], [3.344, 4.486, 1.892], [7.376, 5.995, 3.444], [7.431, 2.436, 9.455], [6.02, 6.292, 6.421], [3.652, 0.374, 9.546], [3.163, 7.921, 5.237], [4.189, 8.879, 1.148], [5.593, 3.696, 3.18], [8.745, 10.014, 6.312], [5.518, 5.976, 1.708]], "Si": [[5.998, 7.658, 7.269], [8.833, 5.467, 2.714], [9.193, 2.328, 3.097], [1.359, 0.985, 6.885], [4.486, 0.203, 0.728], [6.167, 3.502, 9.389], [6.3, 7.051, 2.731], [2.625, 8.475, 1.433], [4.505, 8.691, 4.923], [9.778, 5.544, 10.141], [7.176, 0.781, 9.476], [4.973, 4.386, 1.878], [2.619, 4.279, 5.398], [1.984, 0.204, 9.534], [8.72, 10.166, 4.717], [2.478, 5.371, 0.832]], "Y": [[1.112, 7.667, 4.468], [1.532, 3.288, 8.853], [4.314, 5.291, 7.768], [6.386, 4.538, 5.133], [4.805, 1.172, 6.856], [8.206, 2.068, 6.779], [8.563, 9.712, 1.886], [6.95, 6.917, 9.918], [9.491, 8.624, 7.933], [10.163, 5.15, 6.506], [5.912, 1.424, 3.45], [2.19, 1.037, 3.57]]}}, "run_times": ["a learned potential's quench at 7 K/ps in LAMMPS, 4 melts to a run, 4 runs (401 atoms): 3,517 to 3,885 s each on 4 vCPUs (AMD EPYC).", "a learned potential's quench of 6 small cells in LAMMPS (78 atoms): 255 s on 4 vCPUs (AMD EPYC).", "r²SCAN relaxation, 6 runs (78 atoms): 23 to 59 s each on 16 vCPUs (AMD EPYC, Intel Xeon).", "r²SCAN single point, 6 runs (78 atoms): 5 to 14 s each on 16 vCPUs (AMD EPYC, Intel Xeon).", "HSE06 single point, 6 runs (78 atoms): 13 to 38 s each on 16 vCPUs (AMD EPYC, Intel Xeon)."]}